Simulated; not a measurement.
{"film": "amorphous Ga–Zn oxide (Ga:Zn = 5:1)", "defect": "two H in an oxygen vacancy", "series": "Pairs of H in oxygen vacancies in amorphous Ga–Zn oxide (Ga:Zn = 5:1), from site to site", "method": "Plane-wave PAW DFT in our DFT code, at the one k-point (¼, ¼, ¼) and at the film's own fixed lattice. r²SCAN found the structures, with the middle of a smooth cutoff at 330 eV in the searches and then at 540 eV. HSE06, DD-PBE0 and HISS are single points at those structures, at 510 eV. DD-PBE0 has 1/ε∞ = 0.309 of exact exchange, by the film's calculated ε∞, and HISS is a double range-separated hybrid. An even number of electrons was relaxed without spin, and then tested for a lower magnetic state in r²SCAN, but in the hybrids only at saddles with a narrow gap. \"HSE06, relaxed\" is no single point, but has each structure converged again in HSE06. At each charge DFT relaxed starting structures about the site, and for a full shell that stayed there a learned potential proposed more. The lowest form at the site was taken, which needn't be the lowest in the cell. Where hops were searched, it then settled, step by step, into any lower minimum that it reaches with its electrons kept, either over less than 0.2 eV or, if that minimum is no hop away, by a way no higher than its lowest hop. Values are for the settled form unless they say otherwise. At charge 0 only forms with both H on metals were searched, and others may lie lower. At +2, which was searched less widely, the pair is H₂, or one H on metal with a hydroxyl near it. A hop moves an O or H by over 1.5 Å to another site, or changes what an H is bonded to. It keeps any trapped electrons at every minimum and saddle on its way, and in r²SCAN has a barrier back of at least 0.15 eV. Its barrier is r²SCAN's highest saddle over the start, with no zero-point energy or correction for images. Where it has several, those within 0.1 eV of that one were tested too, and some lower ones, as where its prefactor is large. Its rate adds the waiting time over any of them that lengthens the wait by a quarter or more in some method. An untested one may still be the slowest. A rate is along that one way, and counts no time in any minimum but the start. A hop's end may fall further. A single hop may be undone, so these aren't the activation energies of diffusion. Climbing-image nudged elastic bands (NEBs) ran towards the likeliest neighbouring minima. A saddle was sought at each hump, and any that converged was relaxed down both sides, until saddles, or NEBs with no hump, joined the two ends, or a few rounds had run. The lowest hops found are given, with each sort of end in turn. Rates are from harmonic transition-state theory with quantum modes and no thermal expansion, times Skodje and Truhlar's tunnelling factor for a parabolic barrier. A prefactor is one saddle's rate divided by exp(−barrier/kT), so it includes the zero-point energy, which the barrier leaves out. Every method's rate has r²SCAN's prefactor, in which any other mode within 15 cm⁻¹ of zero counts as 15. The modes are the whole cell's, at the lower cutoff. Structures and charges are r²SCAN's. In, Ga and Zn count as bonded to O within 2.65, 2.35 and 2.5 Å, and to H within 2.45, 2.2 and 2.25. A bond to O is broken or made if it passes that by 0.15 Å on both sides. Coordinates are in Å from the O, the vacant site, the H or the middle of two H.", "film's_making": "The film is modelled by 8 cubic, periodic and stoichiometric cells of 174 atoms, with no surface and no hydrogen of their own. A learned potential cooled each from a melt, at 10 K/ps from 1,900 to 700 K, at no pressure. r²SCAN relaxed the cells to zero pressure, though a cube keeps a shear stress of about 1 GPa, and aged them: it put a vacancy (neutral, and +2) or a proton at each O, or a hydride beside each metal atom, relaxed, undid that and relaxed again, and kept any form that was over 0.04 eV lower with no O–O or metal–metal bond. A wider search can still find lower ones. A sputtered or ALD film isn't made so, and its structure may differ.", "known_errors": "At 34 sites r²SCAN's search was repeated with twice the effort and another seed. Of their 50 lowest barriers, 37 stayed within 0.05 eV. The rest moved by a median of 24%, and three several-fold, mostly as the defect began in another form. At the full cutoff and with opposite finite differences, 12 hops' r²SCAN prefactors moved by 0.08 of a decade (root mean square; 20%), but the harmonic approximation itself wasn't tested. Converged again in cells eight times as large, in r²SCAN at the lower cutoff, 61 barriers moved by 0.10 eV (root mean square; 12% of their mean), and most where the defect rearranges the film widely. Nine more had saddles whose filled level lay over r²SCAN's conduction edge or within 0.3 eV of it, and at least four of those ionised. Even with their electrons kept at the defect, the nine fell by 25% on average (17% in HSE06 at those structures), and two by over 75%. At the same structures, 31 r²SCAN barriers differed in VASP by 0.05 eV (root mean square; 6%). Against the RPA at the same structures, 36 barriers of defects with H were on average 12% lower in r²SCAN, and 7 to 8% in HSE06 and DD-PBE0, while HISS's scattered by 12%. For 24 of bare vacancies, the root mean square difference was 5% in HSE06 and DD-PBE0, 10% in r²SCAN and 14% in HISS.", "lab_check": "We found no measured barrier or rate that is known to be this defect's, so these values are unchecked. Models of films' anneals and transistors' drift that were built on like calculations have missed their tests against measurements.", "cell": {"atoms": "Ga60 Zn12 O102", "side_Å": 12.83, "film's_density_g/cm³": 5.2}, "site": "cell 5, site 133 (Ga2Zn), an O that was chosen at random, apart from its cell's others", "charges": [{"charge": "0", "start": {"vacant_O_site_in_the_perfect_film": {"its_metals_(and_how_many_O_each_has)": "Ga at 1.81 Å (4 O), Ga at 1.92 Å (5 O), Zn at 2.02 Å (4 O)", "Bader_charge_e": -1.32, "electron's_potential_energy_over_the_mean_at_O_eV": 0.44}, "hydrogen_is": "two H on metals", "hydrogen": [{"nearest_O_Å": 2.393, "its_metals": "Ga at 1.61 Å (3 O), Zn at 1.73 Å (3 O)", "other_H_Å": 2.344, "Bader_charge_e": -0.44}, {"nearest_O_Å": 2.541, "its_metals": "Ga at 1.69 Å (4 O), Ga at 1.87 Å (3 O)", "other_H_Å": 2.344, "Bader_charge_e": -0.5}]}, "search": "91 relaxations at neighbouring places, 51 NEBs and 52 saddles", "hops": [{"hop": "H moves among the metals", "saddles_on_the_way": 1, "H_moves_Å": [2.58, 1.16], "film's_change": {"furthest_move": "Ga by 0.61 Å", "move_over_0.5_Å": "1 Ga", "bonds_broken": "1 Ga–O", "bonds_made": "1 Ga–O and 1 Zn–O"}, "saddle": {"its_unstable_mode_moves_most": "H", "hydrogen": [{"nearest_O_Å": 2.426, "its_metals": "Ga at 1.80 Å (3 O), Ga at 2.04 Å (4 O)", "other_H_Å": 2.546, "Bader_charge_e": -0.5}, {"nearest_O_Å": 2.545, "its_metals": "Ga at 1.63 Å (3 O), Ga at 1.94 Å (5 O)", "other_H_Å": 2.546, "Bader_charge_e": -0.47}], "atoms_within_3.5_Å_of_the_moving_H_xyz": "H 0.00 0.00 0.00; Ga 1.21 1.32 0.16; Ga -1.68 -1.16 -0.15; O 0.15 2.03 -1.32; O 0.68 1.20 2.03; O -0.41 -2.44 0.20; H 2.42 0.53 -0.59; O -2.30 0.09 1.12; Ga -1.20 1.29 1.90; Zn 1.48 -2.29 0.56; O 1.30 -0.70 -2.51; Ga 0.55 0.94 -2.77; O -2.32 -1.19 -1.87; O -1.24 2.89 1.01; Ga -1.46 2.90 -0.83", "imaginary_wavenumber_cm⁻¹": 150}, "end": {"hydrogen_is": "two H on metals", "hydrogen": [{"nearest_O_Å": 2.387, "its_metals": "Ga at 1.72 Å (4 O), Ga at 1.76 Å (4 O)", "other_H_Å": 3.154, "Bader_charge_e": -0.47}, {"nearest_O_Å": 2.572, "its_metals": "Ga at 1.56 Å (3 O)", "other_H_Å": 3.154, "Bader_charge_e": -0.43}]}, "end_over_the_start_eV": {"r²SCAN": 0.13, "HSE06": 0.17, "DD-PBE0": 0.19, "HISS": 0.27, "HSE06, relaxed": 0.18}, "barrier_eV": {"r²SCAN": 0.59, "HSE06": 0.59, "DD-PBE0": 0.62, "HISS": 0.73, "HSE06, relaxed": 0.6}, "barrier's_range_across_methods": {"eV": 0.14, "percent_of_their_mean": 22}, "zero-point_change_eV": -0.07, "rates": {"100 °C": {"prefactor_THz": 43.0, "log10_of_the_rate_per_second": {"r²SCAN": 5.6, "HSE06": 5.7, "DD-PBE0": 5.2, "HISS": 3.8, "HSE06, relaxed": 5.6}, "range_in_decades": 1.8, "H's_rate_over_D's": 1.5}, "250 °C": {"prefactor_THz": 27.0, "log10_of_the_rate_per_second": {"r²SCAN": 7.7, "HSE06": 7.7, "DD-PBE0": 7.5, "HISS": 6.4, "HSE06, relaxed": 7.7}, "range_in_decades": 1.3, "H's_rate_over_D's": 1.3}, "400 °C": {"prefactor_THz": 22.0, "log10_of_the_rate_per_second": {"r²SCAN": 8.9, "HSE06": 8.9, "DD-PBE0": 8.7, "HISS": 7.9, "HSE06, relaxed": 8.9}, "range_in_decades": 1.0, "H's_rate_over_D's": 1.2}}}, {"hop": "from two H on metals to H₂", "saddles_on_the_way": 5, "H_moves_Å": [4.04, 1.68], "film's_change": {"furthest_move": "O by 0.93 Å", "move_over_0.5_Å": "2 O, 2 Ga and 2 Zn", "bonds_broken": "3 Ga–O and 1 Zn–O", "bonds_made": "2 Ga–O and 3 Zn–O"}, "saddle": {"its_unstable_mode_moves_most": "H", "hydrogen": [{"nearest_O_Å": 2.564, "its_metals": "Ga at 1.78 Å (3 O)", "other_H_Å": 1.057, "Bader_charge_e": -0.13}, {"nearest_O_Å": 2.479, "its_metals": "Ga at 1.76 Å (4 O)", "other_H_Å": 1.057, "Bader_charge_e": -0.31}], "atoms_within_3.5_Å_of_the_moving_H_xyz": "H 0.00 0.00 0.00; H 0.41 0.51 -0.83; Ga -1.03 0.20 1.44; Ga 0.33 -2.39 -0.39; O -0.32 2.00 1.57; O -1.26 -1.92 -1.24; O 2.02 -1.66 0.24; Ga -2.22 -0.37 -1.38; O -2.64 0.47 0.22; Ga 0.51 0.61 -2.58; Ga 1.53 1.65 1.82; O 1.12 0.05 2.71; O 2.61 1.40 0.31; O -1.33 0.72 -2.59; O 1.35 -1.08 -2.79; Ga 2.26 -1.23 2.05", "imaginary_wavenumber_cm⁻¹": 679}, "end": {"hydrogen_is": "H₂", "hydrogen": [{"nearest_O_Å": 2.329, "other_H_Å": 0.746, "Bader_charge_e": 0.01}, {"nearest_O_Å": 2.329, "other_H_Å": 0.746, "Bader_charge_e": -0.03}], "trapped_electrons": {"of_the_highest_filled_level": "Ga with 3 O has 21% (and gains 0.70 e), Ga with 3 O has 15% (and gains 0.56 e)", "closest_of_those_metals": "Ga–Ga at 2.50 Å, against 3.54 in the perfect film"}}, "end_over_the_start_eV": {"r²SCAN": 0.05, "HSE06": 0.02, "DD-PBE0": 0.01, "HISS": -0.01, "HSE06, relaxed": 0.03}, "barrier_eV": {"r²SCAN": 1.32, "HSE06": 1.46, "DD-PBE0": 1.57, "HISS": 1.75, "HSE06, relaxed": 1.47}, "barrier's_range_across_methods": {"eV": 0.43, "percent_of_their_mean": 28}, "zero-point_change_eV": -0.14, "rates": {"100 °C": {"prefactor_THz": 1400.0, "log10_of_the_rate_per_second": {"r²SCAN": -2.7, "HSE06": -4.6, "DD-PBE0": -6.1, "HISS": -8.4, "HSE06, relaxed": -4.7}, "range_in_decades": 5.8, "H's_rate_over_D's": 2.5}, "250 °C": {"prefactor_THz": 560.0, "log10_of_the_rate_per_second": {"r²SCAN": 2.0, "HSE06": 0.7, "DD-PBE0": -0.4, "HISS": -2.1, "HSE06, relaxed": 0.6}, "range_in_decades": 4.1, "H's_rate_over_D's": 1.9}, "400 °C": {"prefactor_THz": 370.0, "log10_of_the_rate_per_second": {"r²SCAN": 4.7, "HSE06": 3.6, "DD-PBE0": 2.8, "HISS": 1.5, "HSE06, relaxed": 3.6}, "range_in_decades": 3.2, "H's_rate_over_D's": 1.7}}}, {"hop": "from two H on metals to one H on metal and a hydroxyl", "saddles_on_the_way": 3, "H_moves_Å": [0.4, 3.9], "film's_change": {"furthest_move": "O by 1.15 Å", "move_over_0.5_Å": "4 O, 1 Ga and 1 Zn", "bonds_broken": "3 Ga–O and 1 Zn–O", "bonds_made": "5 Ga–O and 1 Zn–O"}, "saddle": {"its_unstable_mode_moves_most": "H", "hydrogen": [{"nearest_O_Å": 2.529, "its_metals": "Ga at 1.64 Å (4 O), Zn at 1.76 Å (3 O)", "other_H_Å": 2.263, "Bader_charge_e": -0.45}, {"nearest_O_Å": 1.393, "next_O_Å": 2.63, "between_those_O_Å": 3.23, "nearest_O's_metals": "Ga at 1.80 Å (4 O), Zn at 1.93 Å (4 O)", "its_metals": "Ga at 1.61 Å (3 O)", "other_H_Å": 2.263, "Bader_charge_e": 0.01}], "atoms_within_3.5_Å_of_the_moving_H_xyz": "H 0.00 0.00 0.00; O -1.25 -0.23 -0.58; Ga 1.44 -0.52 0.50; Ga -1.41 1.56 -0.65; H -0.36 0.46 2.19; Zn -0.31 -1.05 -2.06; O 1.56 -1.67 -1.29; O 1.21 -1.98 1.65; Zn -0.40 -1.26 2.57; O -0.24 2.49 -1.73; O -1.65 2.40 1.01; Ga -0.26 2.07 2.49; O 2.56 0.92 -1.89; O 3.09 0.17 1.17; O -2.22 -1.68 2.10", "imaginary_wavenumber_cm⁻¹": 832}, "end": {"hydrogen_is": "one H on metal and a hydroxyl", "hydrogen": [{"nearest_O_Å": 2.493, "its_metals": "Ga at 1.69 Å (4 O), Zn at 1.71 Å (3 O)", "other_H_Å": 3.345, "Bader_charge_e": -0.49}, {"nearest_O_Å": 0.97, "next_O_Å": 2.21, "between_those_O_Å": 3.12, "nearest_O's_metals": "Ga at 1.92 Å (3 O), Zn at 2.01 Å (4 O)", "other_H_Å": 3.345, "Bader_charge_e": 0.6}], "trapped_electrons": {"of_the_highest_filled_level": "Ga with 3 O has 21% (and gains 0.80 e), Ga with 3 O has 15% (and gains 0.49 e)", "closest_of_those_metals": "Ga–Ga at 2.48 Å, against 3.31 in the perfect film"}}, "end_over_the_start_eV": {"r²SCAN": 0.1, "HSE06": 0.02, "DD-PBE0": 0.03, "HISS": 0.07, "HSE06, relaxed": 0.02}, "barrier_eV": {"r²SCAN": 1.52, "HSE06": 1.58, "DD-PBE0": 1.64, "HISS": 1.74, "HSE06, relaxed": 1.59}, "barrier's_range_across_methods": {"eV": 0.22, "percent_of_their_mean": 14}, "zero-point_change_eV": -0.06, "rates": {"100 °C": {"prefactor_THz": 57.0, "log10_of_the_rate_per_second": {"r²SCAN": -6.8, "HSE06": -7.6, "DD-PBE0": -8.4, "HISS": -9.8, "HSE06, relaxed": -7.7}, "range_in_decades": 3.0, "H's_rate_over_D's": 2.3}, "250 °C": {"prefactor_THz": 34.0, "log10_of_the_rate_per_second": {"r²SCAN": -1.1, "HSE06": -1.7, "DD-PBE0": -2.3, "HISS": -3.3, "HSE06, relaxed": -1.8}, "range_in_decades": 2.1, "H's_rate_over_D's": 1.8}, "400 °C": {"prefactor_THz": 27.0, "log10_of_the_rate_per_second": {"r²SCAN": 2.0, "HSE06": 1.6, "DD-PBE0": 1.1, "HISS": 0.4, "HSE06, relaxed": 1.5}, "range_in_decades": 1.7, "H's_rate_over_D's": 1.6}}}]}], "note_on_the_runs": "A run of rough relaxations has up to four, with the time of all and the steps of the longest.", "run_times": ["rough r²SCAN relaxations of a search, in our DFT code, 24 runs (175 atoms): 503 to 2,883 s each on 4 vCPUs (AMD EPYC, AMD EPYC 9755, Intel Xeon).", "rough r²SCAN bands, with their saddles and descents, in our DFT code, 18 runs (175 atoms): 262 to 6,248 s each on 4 vCPUs (AMD EPYC, Intel Xeon).", "rough r²SCAN bands, with their saddles and descents, in our DFT code, 27 runs (175 atoms): 89 to 2,905 s each on 8 vCPUs (AMD EPYC, AMD EPYC 9755, Intel Xeon).", "rough r²SCAN bands, with their saddles and descents, in our DFT code, 6 runs (175 atoms): 34 to 68 s each on one H100.", "r²SCAN saddle search and single point, in our DFT code, 3 runs (175 atoms): 19 to 26 s each on one H100.", "single points in HSE06, DD-PBE0, HISS, with the search for lower states, in our DFT code, 6 runs (175 atoms): 39 to 87 s each on one H100.", "HSE06 saddle search and single point, in our DFT code, 3 runs (175 atoms): 26 to 46 s each on one H100.", "r²SCAN relaxation and single point, in our DFT code, 3 runs (175 atoms): 13 to 17 s each on one H100.", "HSE06 relaxation and single point, in our DFT code, 3 runs (175 atoms): 22 to 32 s each on one H100.", "the whole cell's rough r²SCAN force constants, by finite differences, in our DFT code, 4 runs (175 atoms): 193 to 248 s each on one H100."]}